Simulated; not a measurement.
{"material": "Fm-3m PbTe(100) on R-3m CdCl₂(0001)", "family": "junctions of semiconductors and insulators", "design": {"substrate": "CdCl2", "film": "PbTe", "fit": 1}, "method": "One abrupt interface between two stoichiometric slabs in vacuum, at 0 K, with the film strained to the substrate. Indices are on the axes of each space group's standard setting. Each crystal was relaxed beforehand in r²SCAN+rVV10 in VASP. The learned potential PET-MAD ranked its faces and endings, and with D3 chose the arrangement, and but for magnetic metals and some other magnets set the film's thinning and inner displacements and each slab's far face, which DFT holds as they are. r²SCAN+rVV10 in our DFT code (PAW, 480 eV, dipole correction) relaxed up to 6 Å on each side of the interface, and the same atoms of each slab alone, for up to three pairs of endings. The values are those of the pair with the highest work of separation less the cost of its two cuts, which is the potential's less what the bare slabs gain in DFT. Band edges are those of the unstrained bulk crystals in HSE06, plus any spin–orbit shift, lined up by the atoms' potentials in each slab's middle, and followed to the interface along any field there. The spin–orbit shifts of PbTe are HSE06's own, on that build. They're how far the whole zone's edges move, against the mean potential, when the coupling is turned on. The spin–orbit shifts of CdCl₂ are from r²SCAN in VASP.", "check_against_measurements": {"summary": "The valence offsets were compared with published measurements on 103 pairs, whatever face was measured, and the conduction offsets on 40, many of them derived from measured gaps. They were 0.91 and 0.93 eV off (root mean square). Half of the valence offsets were within 0.38 eV, but 19 missed by over 1 eV, and the worst by 3.9 eV. Sorted afterwards, those with a face that is said to be made neutral by a partly filled plane, or with a warning of a field, did no better than predicting no change, and those with a gap of over 6 eV were about 1.2 eV off. The work and the dipole are unchecked. About a fifth of the library was added after this comparison: most of its magnets, ordered alloys and semimetals, every crystal of over 24 atoms, and those with Pr, Nd or a noble gas.", "properties": {"valence offset": {"bar": "missed, with a mean error in a change of 0.92 eV, against a bar of 0.35 and 1.76 for predicting no change", "least_change_taken_as_resolved": "0.95 eV"}, "conduction offset": {"bar": "missed, with a mean error in a change of 0.70 eV, against a bar of 0.35 and 1.42 for predicting no change", "least_change_taken_as_resolved": "0.95 eV"}}}, "known_limit": "Our DFT code often warns that a k-mesh, which is shifted off Γ, lacks the crystal's symmetry. For 107 bulk crystals with that warning, the HSE06 gaps were within 0.1 eV of VASP's. Its effect on the slabs is untested.", "warnings": ["Nothing tests how far the two crystals would react in time, or whether this interface could be grown. Other faces, endings or oxygen contents can give very different values."], "caution": "Some of these results are doubtful; see the notes after them.", "substrate": {"formula": "CdCl2", "space_group": "R-3m", "lattice_lengths_A": [3.84, 3.84, 17.376], "face": "(0001)", "cells_in_the_ending": 1, "outer_planes_before_relaxing": "Cl, Cd at 1.4 Å, Cl at 2.9 Å", "on_the_relaxed_bare_face": "each element's outermost atom lies at a depth of 0.0 Å for Cl and 1.4 Å for Cd", "hse06_gap_eV": 4.86, "r2scan_rvv10_gap_without_spin_orbit_coupling_eV": 4.06, "spin_orbit_coupling_included": true, "bare_ionisation_energy_eV": 8.77, "bare_electron_affinity_eV": 3.91}, "film": {"formula": "PbTe", "space_group": "Fm-3m", "lattice_lengths_A": [6.508, 6.508, 6.508], "face": "(100)", "cells_in_the_ending": 1, "outer_planes_before_relaxing": "PbTe, PbTe at 3.3 Å", "on_the_relaxed_bare_face": "each element's outermost atom lies at a depth of 0.0 Å for Te and 0.1 Å for Pb", "note": "The lattice lengths are the unstrained crystal's, and the bare levels the strained film's.", "hse06_gap_eV": 0.2, "r2scan_rvv10_gap_without_spin_orbit_coupling_eV": 1.03, "spin_orbit_coupling_included": true, "bare_ionisation_energy_eV": 4.71, "bare_electron_affinity_eV": 4.5}, "fit": "3 cells of PbTe(100) on 5 of CdCl₂(0001), with [001] along [10-10], in 63.9 Å² and 102 atoms; the film is strained by +2.2% and −1.7% in the plane and +0.2% along its normal", "values": {"valence_offset_eV": 4.19, "conduction_offset_eV": -0.47, "work_of_separation_J_per_m2": 0.24, "shortest_distance_across_A": 3.72, "interface_dipole_eV": 0.12, "alignment": "straddling (type I), with the lower conduction edge in PbTe and the higher valence edge in PbTe"}, "standard_errors": {}, "definitions": {"valence_offset_eV": "The film's valence edge less the substrate's.", "conduction_offset_eV": "The film's conduction edge less the substrate's.", "work_of_separation_J_per_m2": "The energy to part the interface into two relaxed slabs, with the film still strained.", "shortest_distance_across_A": "The shortest distance between an atom of the substrate and one of the film.", "interface_dipole_eV": "How far joining raises the film's levels against the substrate's, from where a common vacuum level puts them."}, "search": ["the learned potential PET-MAD, with D3's dispersion, relaxed 32 placings, and has a work of separation of 0.33 J/m² for this one", "CdCl₂ ends, before relaxing and in one cell of its face, in Cl, Cd at 1.4 Å, Cl at 2.9 Å", "PbTe ends, before relaxing and in one cell of its face, in PbTe, PbTe at 3.3 Å"], "other_endings": [], "bonding": "shortest distance across 3.72 Å (Pb–Cl, the film's atom first); contacts within 1.17 times their covalent radii and 0.7 Å of both atoms' shortest: none", "structure": {"cell_A": [[0.0, 6.651, 0.0], [-9.6, -3.326, 0.0], [0.0, 0.0, 57.6]], "symbols": "Cl Cd Cl Cl Cd Cl Cl Cd Cl Cl Cd Cl Cl Cd Cl Cl Cd Cl Cl Cd Cl Cl Cd Cl Cl Cd Cl Cl Cd Cl Cl Cd Cl Cl Cd Cl Cl Cd Cl Cl Cd Cl Cl Cd Cl Cl Cd Cl Cl Cd Cl Cl Cd Cl Cl Cd Cl Cl Cd Cl Pb Te Pb Te Pb Te Pb Te Pb Te Pb Te Pb Te Pb Te Pb Te Pb Te Pb Te Pb Te Pb Te Pb Te Pb Te Pb Te Pb Te Pb Te Pb Te Pb Te Pb Te", "substrate_atoms": 60, "positions_from_the_learned_potential_A": [[-5.76, 1.11, 7.23], [-5.76, 3.32, 8.68], [-7.68, 2.22, 10.11], [-5.76, 3.33, 13.07], [-7.68, 2.22, 14.51], [-5.76, 1.11, 15.95], [-7.68, 2.22, 18.87], [-5.76, 1.11, 20.31], [-5.76, 3.33, 21.74], [-5.77, 1.13, 24.68], [-7.69, 0.02, 26.08], [-7.67, 2.26, 27.55], [-1.92, 1.11, 7.23], [-1.92, 3.32, 8.68], [-3.84, 2.22, 10.11], [-1.92, 3.33, 13.07], [-3.84, 2.22, 14.51], [-1.92, 1.11, 15.95], [-3.84, 2.22, 18.87], [-1.92, 1.11, 20.31], [-1.92, 3.33, 21.74], [-1.93, 1.1, 24.68], [-3.86, 0.0, 26.08], [-3.85, 2.21, 27.55], [-3.84, 4.43, 7.23], [-3.84, -0.0, 8.68], [-5.76, -1.11, 10.11], [-3.84, -0.0, 13.07], [-5.76, -1.11, 14.51], [-3.84, 4.43, 15.95], [-5.76, -1.11, 18.87], [-3.84, 4.43, 20.31], [-3.84, -0.0, 21.74], [-3.85, 4.44, 24.68], [-5.77, 3.35, 26.09], [-5.78, -1.05, 27.55], [-7.68, -2.22, 7.23], [-7.68, -0.0, 8.68], [-0.0, 2.22, 10.11], [-7.68, -0.0, 13.07], [-0.0, 2.22, 14.51], [-7.68, -2.22, 15.95], [-0.0, 2.22, 18.87], [-7.68, -2.22, 20.31], [-7.68, -0.0, 21.74], [-7.68, -2.2, 24.68], [-9.6, -3.32, 26.07], [-0.01, 2.2, 27.55], [-0.0, 4.43, 7.23], [-0.0, 6.65, 8.68], [-1.92, 5.54, 10.11], [-0.0, -0.0, 13.07], [-1.92, 5.54, 14.51], [-0.0, 4.43, 15.95], [-1.92, 5.54, 18.87], [-0.0, 4.43, 20.31], [-0.0, -0.0, 21.74], [-0.0, 4.44, 24.68], [-1.93, 3.31, 26.06], [-1.92, 5.5, 27.54], [-2.04, 4.04, 50.21], [-2.04, 0.69, 50.37], [-2.04, 0.7, 47.25], [-2.04, 4.01, 47.14], [-2.04, 4.02, 43.86], [-2.04, 0.7, 43.86], [-2.04, 0.7, 40.6], [-2.04, 4.02, 40.6], [-2.04, 4.02, 37.34], [-2.04, 0.7, 37.34], [-2.03, 0.71, 33.95], [-2.03, 3.98, 34.03], [-2.03, 4.17, 30.91], [-2.03, 0.66, 30.88], [-8.44, -2.61, 50.21], [-8.44, 0.69, 50.37], [-8.44, 0.7, 47.25], [-8.44, -2.64, 47.14], [-8.44, -2.63, 43.86], [-8.44, 0.7, 43.86], [-8.44, 0.7, 40.6], [-8.44, -2.63, 40.6], [-8.44, -2.63, 37.34], [-8.44, 0.7, 37.34], [-8.43, 0.68, 33.95], [-8.43, -2.69, 34.02], [-8.44, -2.5, 30.91], [-8.43, 0.62, 30.89], [-5.24, 0.72, 50.21], [-5.24, 4.01, 50.37], [-5.24, 4.02, 47.25], [-5.24, 0.68, 47.14], [-5.24, 0.7, 43.86], [-5.24, 4.02, 43.86], [-5.24, 4.02, 40.6], [-5.24, 0.7, 40.6], [-5.24, 0.7, 37.34], [-5.24, 4.02, 37.34], [-5.23, 4.0, 33.95], [-5.23, 0.63, 34.02], [-5.24, 0.82, 30.91], [-5.23, 3.93, 30.89]], "relaxed_positions_A": [[-5.76, 1.11, 7.23], [-5.76, 3.32, 8.68], [-7.68, 2.22, 10.11], [-5.76, 3.33, 13.07], [-7.68, 2.22, 14.51], [-5.76, 1.11, 15.95], [-7.68, 2.22, 18.87], [-5.76, 1.11, 20.31], [-5.76, 3.33, 21.74], [-5.77, 1.14, 24.68], [-7.69, 0.03, 26.12], [-7.68, 2.27, 27.55], [-1.92, 1.11, 7.23], [-1.92, 3.32, 8.68], [-3.84, 2.22, 10.11], [-1.92, 3.33, 13.07], [-3.84, 2.22, 14.51], [-1.92, 1.11, 15.95], [-3.84, 2.22, 18.87], [-1.92, 1.11, 20.31], [-1.92, 3.33, 21.74], [-1.93, 1.1, 24.66], [-3.85, 0.01, 26.09], [-3.84, 2.22, 27.54], [-3.84, 4.43, 7.23], [-3.84, -0.0, 8.68], [-5.76, -1.11, 10.11], [-3.84, 0.0, 13.07], [-5.76, -1.11, 14.51], [-3.84, 4.43, 15.95], [-5.76, -1.11, 18.87], [-3.84, 4.43, 20.31], [-3.84, 0.0, 21.74], [-3.86, 4.45, 24.67], [-5.76, 3.35, 26.12], [-5.77, -1.05, 27.54], [-7.68, -2.22, 7.23], [-7.68, -0.0, 8.68], [-0.0, 2.22, 10.11], [-7.68, 0.0, 13.07], [0.0, 2.22, 14.51], [-7.68, -2.22, 15.95], [0.0, 2.22, 18.87], [-7.68, -2.22, 20.31], [-7.68, 0.0, 21.74], [-7.68, -2.19, 24.68], [-9.6, -3.32, 26.09], [-0.02, 2.21, 27.54], [-0.0, 4.43, 7.23], [-0.0, 6.65, 8.68], [-1.92, 5.54, 10.11], [0.0, 0.0, 13.07], [-1.92, 5.54, 14.51], [0.0, 4.43, 15.95], [-1.92, 5.54, 18.87], [0.0, 4.43, 20.31], [0.0, 0.0, 21.74], [0.01, 4.44, 24.67], [-1.93, 3.32, 26.07], [-1.92, 5.51, 27.51], [-2.04, 3.99, 50.21], [-2.04, 0.64, 50.37], [-2.03, 0.65, 47.25], [-2.03, 3.96, 47.14], [-2.04, 3.98, 43.86], [-2.04, 0.65, 43.86], [-2.04, 0.65, 40.6], [-2.04, 3.98, 40.6], [-2.04, 3.98, 37.34], [-2.04, 0.65, 37.34], [-2.03, 0.71, 33.98], [-2.04, 3.97, 34.04], [-2.03, 4.14, 30.97], [-2.04, 0.64, 30.87], [-8.44, -2.66, 50.21], [-8.44, 0.64, 50.37], [-8.43, 0.65, 47.25], [-8.43, -2.69, 47.14], [-8.44, -2.68, 43.86], [-8.44, 0.65, 43.86], [-8.44, 0.65, 40.6], [-8.44, -2.68, 40.6], [-8.44, -2.68, 37.34], [-8.44, 0.65, 37.34], [-8.43, 0.69, 33.98], [-8.44, -2.7, 34.04], [-8.43, -2.52, 30.97], [-8.44, 0.61, 30.87], [-5.24, 0.67, 50.21], [-5.24, 3.97, 50.37], [-5.23, 3.97, 47.25], [-5.23, 0.64, 47.14], [-5.24, 0.65, 43.86], [-5.24, 3.98, 43.86], [-5.24, 3.98, 40.6], [-5.24, 0.65, 40.6], [-5.24, 0.65, 37.34], [-5.24, 3.98, 37.34], [-5.23, 4.01, 33.98], [-5.24, 0.62, 34.04], [-5.23, 0.8, 30.97], [-5.24, 3.92, 30.87]], "largest_force_eV_per_A": 0.014}, "notes_on_the_results": {"warnings": ["Spin–orbit coupling may close or invert PbTe's gap, so its edges may be out by a few tenths of an eV.", "The comparison with measurements had no search of the whole zone, and took every spin–orbit shift from r²SCAN, so it doesn't test how the edges of PbTe are found here."]}, "run_times": ["structure search with the learned potential PET-MAD and D3 (102 atoms): 142 s on 16 vCPUs (AMD EPYC).", "r²SCAN+rVV10 potentials and edges of a bulk crystal in our DFT code, 2 runs (2 to 3 atoms): 5 to 8 s each on 16 vCPUs (AMD EPYC, Intel Xeon).", "HSE06 band edges of a bulk crystal in our DFT code, 2 runs (2 to 3 atoms): 5 to 7 s each on 16 vCPUs (AMD EPYC).", "r²SCAN+rVV10 relaxation of a slab in our DFT code, 3 runs (42 to 102 atoms): 31 to 338 s each on 16 vCPUs (AMD EPYC, Intel Xeon).", "r²SCAN+rVV10 single point of a slab in our DFT code, 3 runs (42 to 102 atoms): 18 to 145 s each on 16 vCPUs (AMD EPYC, Intel Xeon).", "HSE06 band edges of CdCl₂, at listed points and over the zone, in our DFT code (3 atoms): 16 s on 16 vCPUs (AMD EPYC).", "HSE06 band edges of PbTe, at listed points and over the zone, in our DFT code (2 atoms): 8 s on 16 vCPUs (AMD EPYC).", "HSE06 band edges of PbTe over the zone, without and with spin–orbit coupling, each started from r²SCAN, in our DFT code (2 atoms): 23 s on 16 vCPUs (Intel Xeon)."]}